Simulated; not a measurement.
{"material": "P-4m2 AlGaAs₂(112) [zincblende (110)] on F-43m HfPdSn(110)", "family": "junctions of semiconductors and insulators", "design": {"substrate": "HfPdSn", "film": "AlGaAs2", "fit": 1}, "method": "One abrupt interface between two stoichiometric slabs in vacuum, at 0 K, with the film strained to the substrate. Indices are on the axes of each space group's standard setting. Each crystal was relaxed beforehand in r²SCAN+rVV10 in VASP. The learned potential PET-MAD ranked its faces and endings, and with D3 chose the arrangement, and but for magnetic metals and some other magnets set the film's thinning and inner displacements and each slab's far face, which DFT holds as they are. r²SCAN+rVV10 in our DFT code (PAW, 480 eV, dipole correction) relaxed up to 6 Å on each side of the interface, and the same atoms of each slab alone, for up to three pairs of endings. The values are those of the pair with the highest work of separation less the cost of its two cuts, which is the potential's less what the bare slabs gain in DFT. Band edges are those of the unstrained bulk crystals in HSE06, plus any spin–orbit shift from r²SCAN in VASP, lined up by the atoms' potentials in each slab's middle, and followed to the interface along any field there.", "check_against_measurements": {"summary": "The valence offsets were compared with published measurements on 103 pairs, whatever face was measured, and the conduction offsets on 40, many of them derived from measured gaps. They were 0.91 and 0.93 eV off (root mean square). Half of the valence offsets were within 0.38 eV, but 19 missed by over 1 eV, and the worst by 3.9 eV. Sorted afterwards, those with a face that is said to be made neutral by a partly filled plane, or with a warning of a field, did no better than predicting no change, and those with a gap of over 6 eV were about 1.2 eV off. The work and the dipole are unchecked. About a fifth of the library was added after this comparison: most of its magnets, ordered alloys and semimetals, every crystal of over 24 atoms, and those with Pr, Nd or a noble gas.", "properties": {"valence offset": {"bar": "missed, with a mean error in a change of 0.92 eV, against a bar of 0.35 and 1.76 for predicting no change", "least_change_taken_as_resolved": "0.95 eV"}, "conduction offset": {"bar": "missed, with a mean error in a change of 0.70 eV, against a bar of 0.35 and 1.42 for predicting no change", "least_change_taken_as_resolved": "0.95 eV"}}}, "known_limit": "Our DFT code often warns that a k-mesh, which is shifted off Γ, lacks the crystal's symmetry. For 107 bulk crystals with that warning, the HSE06 gaps were within 0.1 eV of VASP's. Its effect on the slabs is untested.", "warnings": ["AlGaAs₂ is a small ordered cell, which stands for a crystal whose mixed atoms are usually disordered. Its gap and band edges may differ from a random one's by a few tenths of an eV.", "Nothing tests how far the two crystals would react in time, or whether this interface could be grown. Other faces, endings or oxygen contents can give very different values."], "caution": "Some of these results are doubtful; see the notes after them.", "substrate": {"formula": "HfPdSn", "space_group": "F-43m", "lattice_lengths_A": [6.301, 6.301, 6.301], "face": "(110)", "cells_in_the_ending": 1, "outer_planes_before_relaxing": "HfPdSn, HfPdSn at 2.2 Å", "on_the_relaxed_bare_face": "each element's outermost atom lies at a depth of 0.0 Å for Sn, 0.3 Å for Pd and 0.3 Å for Hf", "hse06_gap_eV": 0.58, "r2scan_rvv10_gap_without_spin_orbit_coupling_eV": 0.48, "spin_orbit_coupling_included": true, "bare_ionisation_energy_eV": 4.67, "bare_electron_affinity_eV": 4.09}, "film": {"formula": "AlGaAs2", "space_group": "P-4m2", "lattice_lengths_A": [3.996, 3.996, 5.672], "face": "(112)", "cells_in_the_ending": 1, "outer_planes_before_relaxing": "AlGaAs₂, AlGaAs₂ at 2.0 Å", "on_the_relaxed_bare_face": "each element's outermost atom lies at a depth of 0.0 Å for As, 0.7 Å for Al and 0.7 Å for Ga", "note": "The lattice lengths are the unstrained crystal's, and the bare levels the strained film's.", "hse06_gap_eV": 1.75, "r2scan_rvv10_gap_without_spin_orbit_coupling_eV": 1.46, "spin_orbit_coupling_included": true, "bare_ionisation_energy_eV": 5.34, "bare_electron_affinity_eV": 3.59}, "fit": "2 cells of AlGaAs₂(112) on 3 of HfPdSn(110), with [11-1] along [1-1-2], in 84.2 Å² and 178 atoms; the film is strained by −3.4% and −3.6% in the plane and +2.3% along its normal", "values": {"valence_offset_eV": -0.52, "conduction_offset_eV": 0.65, "work_of_separation_J_per_m2": 1.78, "shortest_distance_across_A": 2.48, "interface_dipole_eV": 0.15, "alignment": "straddling (type I), with the lower conduction edge in HfPdSn and the higher valence edge in HfPdSn"}, "standard_errors": {}, "definitions": {"valence_offset_eV": "The film's valence edge less the substrate's.", "conduction_offset_eV": "The film's conduction edge less the substrate's.", "work_of_separation_J_per_m2": "The energy to part the interface into two relaxed slabs, with the film still strained.", "shortest_distance_across_A": "The shortest distance between an atom of the substrate and one of the film.", "interface_dipole_eV": "How far joining raises the film's levels against the substrate's, from where a common vacuum level puts them."}, "search": ["the learned potential PET-MAD, with D3's dispersion, relaxed 32 placings, and has a work of separation of 1.75 J/m² for this one", "HfPdSn ends, before relaxing and in one cell of its face, in HfPdSn, HfPdSn at 2.2 Å", "AlGaAs₂ ends, before relaxing and in one cell of its face, in AlGaAs₂, AlGaAs₂ at 2.0 Å", "AlGaAs₂'s indices are on its ordered cell's axes, and its (112) is the (110) face of its parent zincblende"], "other_endings": [], "bonding": "shortest distance across 2.48 Å (Ga–Pd, the film's atom first); contacts within 1.17 times their covalent radii and 0.7 Å of both atoms' shortest: Ga–Pd 1.2 per nm² at 2.48 Å, Al–Pd 1.2 per nm² at 2.48 Å, As–Pd 2.4 per nm² at 2.56–2.67 Å, As–Hf 4.7 per nm² at 2.63–2.95 Å, As–Sn 1.2 per nm² at 2.75 Å, Ga–Sn 2.4 per nm² at 2.77–3.05 Å, Al–Sn 2.4 per nm² at 2.85–2.90 Å, Ga–Hf 2.4 per nm² at 2.87–2.96 Å, Al–Hf 1.2 per nm² at 3.01 Å", "structure": {"cell_A": [[4.456, 6.301, 0.0], [-8.911, 6.301, 0.0], [0.0, 0.0, 57.6]], "symbols": "Hf Pd Sn Hf Pd Sn Hf Pd Sn Hf Pd Sn Hf Pd Sn Hf Pd Sn Hf Pd Sn Hf Pd Sn Hf Pd Sn Hf Pd Sn Hf Pd Sn Hf Pd Sn Hf Pd Sn Hf Pd Sn Hf Pd Sn Hf Pd Sn Hf Pd Sn Hf Pd Sn Hf Pd Sn Hf Pd Sn Hf Pd Sn Hf Pd Sn Hf Pd Sn Hf Pd Sn Hf Pd Sn Hf Pd Sn Hf Pd Sn Hf Pd Sn Hf Pd Sn Hf Pd Sn As Ga Al As As Ga Al As As Ga Al As As Ga Al As As Ga Al As As Ga Al As As Ga Al As As Ga Al As As Ga Al As As Ga Al As As Ga Al As As Ga Al As As Ga Al As As Ga Al As As Ga Al As As Ga Al As As Ga Al As As Ga Al As As Ga Al As As Ga Al As As Ga Al As As Ga Al As", "substrate_atoms": 90, "positions_from_the_learned_potential_A": [[-2.22, 9.42, 7.5], [0.0, 7.85, 7.47], [-2.23, 6.2, 7.19], [-4.45, 6.3, 9.57], [-6.68, 4.73, 9.64], [-4.46, 9.46, 9.62], [-2.23, 9.45, 11.85], [-4.46, 7.88, 11.85], [-2.23, 6.3, 11.85], [-0.0, 6.3, 14.07], [-2.23, 11.03, 14.07], [-4.46, 9.45, 14.07], [-2.23, 9.45, 16.3], [-4.46, 7.88, 16.3], [-2.23, 6.3, 16.3], [-4.46, 6.3, 18.53], [-2.23, 11.03, 18.53], [-0.0, 9.45, 18.53], [-2.23, 9.45, 20.76], [-0.0, 7.88, 20.76], [-2.23, 6.3, 20.76], [-4.46, 6.29, 22.96], [-2.24, 11.03, 22.95], [-4.48, 9.46, 22.97], [-2.25, 9.42, 25.12], [-4.48, 7.88, 25.16], [-2.27, 6.3, 25.19], [-4.55, 6.38, 27.47], [-6.64, 4.71, 27.3], [-4.39, 9.43, 27.45], [-6.68, 9.42, 7.5], [-4.45, 7.85, 7.47], [-6.68, 6.2, 7.19], [-8.91, 6.3, 9.57], [2.23, 4.73, 9.64], [-0.0, 3.16, 9.62], [2.23, 3.15, 11.85], [-0.0, 1.58, 11.85], [-6.68, 6.3, 11.85], [-4.46, 6.3, 14.07], [2.23, 4.73, 14.07], [-0.0, 3.15, 14.07], [2.23, 3.15, 16.3], [-0.0, 1.58, 16.3], [-6.68, 6.3, 16.3], [0.0, 0.0, 18.53], [2.23, 4.73, 18.53], [-4.46, 9.45, 18.53], [-6.68, 9.45, 20.76], [-4.46, 7.88, 20.76], [-6.68, 6.3, 20.76], [-0.01, 0.02, 23.01], [2.23, 4.74, 23.01], [0.02, 3.15, 23.0], [2.24, 3.18, 25.27], [0.02, 1.6, 25.25], [-6.69, 6.32, 25.16], [-8.63, 6.39, 27.64], [2.23, 4.79, 27.51], [-0.19, 3.22, 27.46], [-2.22, 3.12, 7.5], [0.0, 1.55, 7.47], [2.23, 6.2, 7.19], [0.0, 6.3, 9.57], [-2.23, 4.73, 9.64], [-4.46, 3.16, 9.62], [-2.23, 3.15, 11.85], [-0.0, 7.88, 11.85], [2.23, 6.3, 11.85], [-4.46, 12.6, 14.07], [-2.23, 4.73, 14.07], [-0.0, 9.45, 14.07], [-2.23, 3.15, 16.3], [-0.0, 7.88, 16.3], [2.23, 6.3, 16.3], [-0.0, 6.3, 18.53], [-2.23, 4.73, 18.53], [-0.0, 3.15, 18.53], [-2.23, 3.15, 20.76], [-0.0, 1.58, 20.76], [2.23, 6.3, 20.76], [0.01, 6.27, 22.97], [-2.23, 4.72, 22.97], [-0.0, 9.44, 22.98], [-2.22, 3.13, 25.16], [0.0, 7.79, 25.16], [2.28, 6.29, 25.31], [-0.1, 6.32, 27.47], [-2.32, 4.81, 27.36], [-4.44, 3.19, 27.19], [-0.65, 8.26, 50.41], [1.71, 4.25, 49.68], [-0.52, 1.08, 49.71], [-2.89, 5.14, 50.4], [-1.94, 2.1, 48.06], [0.24, 7.66, 48.18], [-2.01, 4.5, 48.2], [0.27, 5.25, 48.05], [-3.03, 5.24, 46.07], [-0.85, 1.33, 46.02], [1.36, 4.48, 46.02], [-0.82, 8.38, 46.06], [0.28, 5.26, 44.0], [-1.99, 4.49, 44.0], [0.23, 7.65, 44.0], [-1.95, 2.1, 44.0], [-0.84, 8.41, 41.95], [1.35, 4.49, 41.95], [-0.88, 1.35, 41.95], [-3.07, 5.24, 41.95], [-1.96, 2.1, 39.9], [0.23, 7.63, 39.91], [-2.0, 4.49, 39.9], [0.27, 5.24, 39.91], [-3.07, 5.25, 37.85], [-0.89, 1.33, 37.86], [1.34, 4.48, 37.85], [-0.85, 8.38, 37.86], [0.26, 5.24, 35.81], [-2.0, 4.47, 35.81], [0.22, 7.63, 35.81], [-1.97, 2.08, 35.81], [-0.75, 8.3, 33.69], [1.29, 4.46, 33.76], [-0.89, 1.39, 33.76], [-3.1, 5.29, 33.78], [-1.95, 2.27, 31.71], [0.35, 7.53, 31.61], [-2.11, 4.66, 31.68], [0.26, 5.13, 31.62], [-3.21, 5.5, 29.63], [-0.69, 1.64, 29.77], [1.39, 4.01, 29.72], [-0.67, 8.17, 29.46], [-5.1, 11.41, 50.41], [-2.74, 7.4, 49.68], [-4.98, 4.23, 49.71], [-7.35, 8.29, 50.4], [-6.39, 5.25, 48.06], [-4.22, 10.81, 48.18], [-6.47, 7.65, 48.2], [-4.18, 8.4, 48.05], [1.43, 2.09, 46.07], [-5.31, 4.48, 46.02], [-3.1, 7.64, 46.02], [3.64, 5.23, 46.06], [-4.18, 8.41, 44.0], [-6.44, 7.64, 44.0], [-4.22, 10.8, 44.0], [-6.4, 5.25, 44.0], [3.62, 5.26, 41.95], [-3.11, 7.64, 41.95], [-5.34, 4.5, 41.95], [1.39, 2.09, 41.95], [-6.41, 5.25, 39.9], [-4.22, 10.78, 39.91], [-6.46, 7.64, 39.9], [-4.18, 8.39, 39.91], [1.38, 2.09, 37.85], [-5.34, 4.48, 37.86], [-3.12, 7.64, 37.85], [3.61, 5.23, 37.86], [-4.19, 8.39, 35.81], [-6.46, 7.62, 35.81], [-4.24, 10.78, 35.81], [-6.42, 5.23, 35.81], [3.53, 5.3, 33.8], [-3.07, 7.69, 33.78], [-5.31, 4.38, 33.84], [1.39, 2.06, 33.76], [-6.44, 5.09, 31.85], [-4.32, 10.82, 31.8], [-6.37, 7.46, 31.82], [-4.17, 8.43, 31.74], [-7.09, 7.89, 29.6], [-5.71, 4.63, 29.6], [-3.16, 8.01, 29.56], [3.49, 5.44, 29.74]], "relaxed_positions_A": [[-2.22, 9.42, 7.5], [0.0, 7.85, 7.47], [-2.23, 6.2, 7.19], [-4.45, 6.3, 9.57], [-6.68, 4.73, 9.64], [-4.46, 9.46, 9.62], [-2.23, 9.45, 11.85], [-4.46, 7.88, 11.85], [-2.23, 6.3, 11.85], [0.0, 6.3, 14.07], [-2.23, 11.03, 14.07], [-4.46, 9.45, 14.07], [-2.23, 9.45, 16.3], [-4.46, 7.88, 16.3], [-2.23, 6.3, 16.3], [-4.46, 6.3, 18.53], [-2.23, 11.03, 18.53], [0.0, 9.45, 18.53], [-2.23, 9.45, 20.76], [0.0, 7.88, 20.76], [-2.23, 6.3, 20.76], [-4.46, 6.3, 22.96], [-2.24, 11.03, 22.96], [-4.48, 9.46, 22.97], [-2.26, 9.42, 25.14], [-4.48, 7.88, 25.18], [-2.27, 6.31, 25.16], [-4.56, 6.38, 27.46], [-6.65, 4.73, 27.31], [-4.38, 9.43, 27.44], [-6.68, 9.42, 7.5], [-4.45, 7.85, 7.47], [-6.68, 6.2, 7.19], [-8.91, 6.3, 9.57], [2.23, 4.73, 9.64], [0.0, 3.16, 9.62], [2.23, 3.15, 11.85], [0.0, 1.58, 11.85], [-6.68, 6.3, 11.85], [-4.46, 6.3, 14.07], [2.23, 4.73, 14.07], [0.0, 3.15, 14.07], [2.23, 3.15, 16.3], [0.0, 1.58, 16.3], [-6.68, 6.3, 16.3], [0.0, 0.0, 18.53], [2.23, 4.73, 18.53], [-4.46, 9.45, 18.53], [-6.68, 9.45, 20.76], [-4.46, 7.88, 20.76], [-6.68, 6.3, 20.76], [-0.01, 0.02, 23.02], [2.23, 4.74, 23.02], [0.02, 3.14, 23.0], [2.24, 3.17, 25.3], [0.03, 1.6, 25.27], [-6.69, 6.31, 25.16], [-8.65, 6.34, 27.63], [2.19, 4.77, 27.52], [-0.23, 3.19, 27.48], [-2.22, 3.12, 7.5], [0.0, 1.55, 7.47], [2.23, 6.2, 7.19], [0.0, 6.3, 9.57], [-2.23, 4.73, 9.64], [-4.46, 3.16, 9.62], [-2.23, 3.15, 11.85], [0.0, 7.88, 11.85], [2.23, 6.3, 11.85], [-4.46, 12.6, 14.07], [-2.23, 4.73, 14.07], [0.0, 9.45, 14.07], [-2.23, 3.15, 16.3], [0.0, 7.88, 16.3], [2.23, 6.3, 16.3], [0.0, 6.3, 18.53], [-2.23, 4.73, 18.53], [0.0, 3.15, 18.53], [-2.23, 3.15, 20.76], [0.0, 1.58, 20.76], [2.23, 6.3, 20.76], [0.01, 6.28, 22.98], [-2.22, 4.71, 22.96], [-0.0, 9.44, 22.98], [-2.22, 3.14, 25.17], [0.0, 7.8, 25.18], [2.28, 6.3, 25.31], [-0.11, 6.33, 27.46], [-2.31, 4.84, 27.35], [-4.43, 3.22, 27.19], [-0.65, 8.27, 50.44], [1.72, 4.26, 49.71], [-0.52, 1.09, 49.73], [-2.89, 5.14, 50.43], [-1.93, 2.11, 48.08], [0.24, 7.66, 48.21], [-2.01, 4.51, 48.23], [0.27, 5.26, 48.08], [-3.03, 5.25, 46.1], [-0.85, 1.34, 46.04], [1.36, 4.49, 46.04], [-0.82, 8.39, 46.09], [0.28, 5.27, 44.02], [-1.99, 4.5, 44.03], [0.24, 7.66, 44.02], [-1.95, 2.11, 44.03], [-0.84, 8.41, 41.98], [1.35, 4.49, 41.98], [-0.88, 1.35, 41.98], [-3.07, 5.25, 41.98], [-1.95, 2.11, 39.93], [0.23, 7.64, 39.93], [-2.0, 4.5, 39.93], [0.27, 5.24, 39.93], [-3.07, 5.25, 37.88], [-0.89, 1.33, 37.89], [1.34, 4.49, 37.88], [-0.85, 8.39, 37.89], [0.27, 5.25, 35.83], [-2.0, 4.48, 35.84], [0.22, 7.64, 35.83], [-1.96, 2.08, 35.84], [-0.74, 8.29, 33.71], [1.29, 4.46, 33.78], [-0.89, 1.4, 33.78], [-3.11, 5.3, 33.81], [-1.94, 2.28, 31.74], [0.36, 7.53, 31.6], [-2.12, 4.68, 31.7], [0.25, 5.12, 31.65], [-3.22, 5.5, 29.65], [-0.67, 1.71, 29.78], [1.39, 4.0, 29.74], [-0.69, 8.16, 29.46], [-5.1, 11.42, 50.44], [-2.74, 7.41, 49.71], [-4.98, 4.24, 49.73], [-7.35, 8.3, 50.43], [-6.39, 5.26, 48.08], [-4.22, 10.81, 48.21], [-6.47, 7.66, 48.23], [-4.18, 8.41, 48.08], [1.43, 2.1, 46.1], [-5.31, 4.49, 46.04], [-3.1, 7.64, 46.04], [3.64, 5.24, 46.09], [-4.17, 8.42, 44.02], [-6.44, 7.65, 44.03], [-4.22, 10.81, 44.02], [-6.4, 5.26, 44.03], [3.62, 5.26, 41.98], [-3.1, 7.64, 41.98], [-5.34, 4.5, 41.98], [1.39, 2.1, 41.98], [-6.41, 5.26, 39.93], [-4.22, 10.79, 39.93], [-6.46, 7.65, 39.93], [-4.18, 8.4, 39.93], [1.38, 2.1, 37.88], [-5.34, 4.48, 37.89], [-3.12, 7.64, 37.88], [3.61, 5.24, 37.89], [-4.19, 8.4, 35.83], [-6.46, 7.63, 35.84], [-4.24, 10.79, 35.83], [-6.42, 5.23, 35.84], [3.54, 5.3, 33.81], [-3.07, 7.71, 33.79], [-5.32, 4.38, 33.84], [1.41, 2.06, 33.78], [-6.45, 5.06, 31.84], [-4.34, 10.85, 31.76], [-6.36, 7.45, 31.82], [-4.17, 8.46, 31.76], [-7.06, 7.87, 29.59], [-5.66, 4.64, 29.59], [-3.17, 7.99, 29.58], [3.41, 5.53, 29.76]], "largest_force_eV_per_A": 0.016}, "notes_on_the_results": {"warnings": ["Alone, the slab of HfPdSn has states deep in its gap, as a face that isn't fully reconstructed does. Its bare levels, the dipole and the work may therefore be far from a real surface's, and so may the line-up where the crystals hardly bond."]}, "run_times": ["structure search with the learned potential PET-MAD and D3 (178 atoms): 236 s on 16 vCPUs (AMD EPYC).", "r²SCAN+rVV10 potentials and edges of a bulk crystal in our DFT code, 2 runs (3 to 4 atoms): 7 to 12 s each on 16 vCPUs (Intel Xeon).", "HSE06 band edges of a bulk crystal in our DFT code, 2 runs (3 to 4 atoms): 8 to 9 s each on 16 vCPUs (AMD EPYC).", "r²SCAN+rVV10 relaxation of a slab in our DFT code, 3 runs (88 to 178 atoms): 119 to 1,289 s each on 16 vCPUs (Intel Xeon).", "r²SCAN+rVV10 single point of a slab in our DFT code, 3 runs (88 to 178 atoms): 76 to 659 s each on 16 vCPUs (Intel Xeon)."]}